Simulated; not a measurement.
{"formula": "Ag3HfS4", "space_group": "P-43m", "property": "Bader charges", "method": {"name": "r²SCAN+rVV10, with Bader's analysis of the density", "program": "our DFT code", "known_error": "In our tests on over 100 crystals, our DFT code's and VASP's mean charges of an element differed by 0.01 e in the median, and by about 0.3 e at most, in perchlorates, where our DFT code's match a calculation with all the electrons."}, "notes": ["A Bader charge is not an oxidation state: in a salt it's usually smaller, and in an alloy it also counts how the atoms share the space.", "Our own script averages the atoms' charges, and gives any maximum of the density on a bond between two like atoms of a non-metal or metalloid to those atoms.", "Electrons between the atoms, as in an electride, count as an atom's unless the density has a maximum there.", "The values leave out spin–orbit coupling."], "structure": {"cell": {"a": 6.044}, "sites": [["Ag", "3c", 0, 0.5, 0.5], ["Hf", "1b", 0.5, 0.5, 0.5], ["S", "4e", 0.2711, 0.2711, 0.2711]], "relaxed_in": "r²SCAN+rVV10", "starting_structure": "a guess, made by putting other elements into a known structure and scaling its cell"}, "values": {"mean_charges_e": {"Ag": 0.4, "Hf": 1.98, "S": -0.8}, "mean_basin_volumes_Å3": {"Ag": 23.2, "Hf": 13.3, "S": 32.1}}, "ground_state": {"method": "r²SCAN+rVV10", "program": "our DFT code", "energy_above_hull_meV_per_atom": 208, "magnetic_order": "none"}, "notes_on_the_results": {"notes": ["The basins leave out 4% of the cell, where the density is under 0.001 electrons per bohr³."]}, "run_times": {"this_property": ["Our DFT code, r²SCAN+rVV10 single point with Bader charges (8 atoms, 500 k-points): 28 s on 4 vCPUs (AMD EPYC)."]}}